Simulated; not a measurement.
{"material": "P6₃/mmc BaAgSb(10-10) on P2/c NiWO₄(010)", "family": "junctions of semiconductors and insulators", "design": {"substrate": "NiWO4", "film": "BaAgSb", "fit": 1}, "method": "One abrupt interface between two stoichiometric slabs in vacuum, at 0 K, with the film strained to the substrate. Indices are on the axes of each space group's standard setting. Each crystal was relaxed beforehand in r²SCAN+rVV10 in VASP. The learned potential PET-MAD ranked its faces and endings, and with D3 chose the arrangement, and but for magnetic metals and some other magnets set the film's thinning and inner displacements and each slab's far face, which DFT holds as they are. r²SCAN+rVV10 in our DFT code (PAW, 480 eV, dipole correction) relaxed up to 6 Å on each side of the interface, and the same atoms of each slab alone, for up to three pairs of endings. The values are those of the pair with the highest work of separation less the cost of its two cuts, which is the potential's less what the bare slabs gain in DFT. Band edges are those of the unstrained bulk crystals in HSE06, plus any spin–orbit shift from r²SCAN in VASP, lined up by the atoms' potentials in each slab's middle, and followed to the interface along any field there.", "check_against_measurements": {"summary": "The valence offsets were compared with published measurements on 103 pairs, whatever face was measured, and the conduction offsets on 40, many of them derived from measured gaps. They were 0.91 and 0.93 eV off (root mean square). Half of the valence offsets were within 0.38 eV, but 19 missed by over 1 eV, and the worst by 3.9 eV. Sorted afterwards, those with a face that is said to be made neutral by a partly filled plane, or with a warning of a field, did no better than predicting no change, and those with a gap of over 6 eV were about 1.2 eV off. The work and the dipole are unchecked. About a fifth of the library was added after this comparison: most of its magnets, ordered alloys and semimetals, every crystal of over 24 atoms, and those with Pr, Nd or a noble gas.", "properties": {"valence offset": {"bar": "missed, with a mean error in a change of 0.92 eV, against a bar of 0.35 and 1.76 for predicting no change", "least_change_taken_as_resolved": "0.95 eV"}, "conduction offset": {"bar": "missed, with a mean error in a change of 0.70 eV, against a bar of 0.35 and 1.42 for predicting no change", "least_change_taken_as_resolved": "0.95 eV"}}}, "warnings": ["HSE06 can miss a magnet's gap by over 1 eV. It makes those of iron(III)'s and chromium(III)'s oxides too wide, and those of manganese(II)'s compounds too narrow.", "Nothing tests how far the two crystals would react in time, or whether this interface could be grown. Other faces, endings or oxygen contents can give very different values."], "caution": "Some of these results are doubtful; see the notes after them.", "substrate": {"formula": "NiWO4", "space_group": "P2/c", "lattice_lengths_A": [4.557, 5.634, 4.89], "face": "(010)", "cells_in_the_ending": 1, "outer_planes_before_relaxing": "Ni₂O₄, W₂ at 1.1 Å, O₄ at 1.5 Å, O₄ at 2.7 Å", "on_the_relaxed_bare_face": "each element's outermost atom lies at a depth of 0.0 Å for O, 0.4 Å for Ni and 1.1 Å for W", "hse06_gap_eV": 3.89, "r2scan_rvv10_gap_without_spin_orbit_coupling_eV": 2.11, "spin_orbit_coupling_included": false, "bare_ionisation_energy_eV": 7.55, "bare_electron_affinity_eV": 3.67}, "film": {"formula": "BaAgSb", "space_group": "P6_3/mmc", "lattice_lengths_A": [4.844, 4.844, 9.208], "face": "(10-10)", "cells_in_the_ending": 1, "outer_planes_before_relaxing": "Ag, Sb at 1.4 Å, Ba₂ at 2.8 Å", "on_the_relaxed_bare_face": "each element's outermost atom lies at a depth of 0.0 Å for Ag, 1.0 Å for Sb and 2.5 Å for Ba", "note": "The lattice lengths are the unstrained crystal's, and the bare levels the strained film's.", "hse06_gap_eV": 0.35, "r2scan_rvv10_gap_without_spin_orbit_coupling_eV": 0.26, "spin_orbit_coupling_included": true, "bare_ionisation_energy_eV": 3.44, "bare_electron_affinity_eV": 3.09}, "fit": "1 cell of BaAgSb(10-10) on 1 of NiWO₄(010), with [1-210] along [001], in 44.6 Å² and 132 atoms; the film is strained by +1.0% and −1.1% in the plane and +0.1% along its normal", "values": {"valence_offset_eV": 3.45, "conduction_offset_eV": -0.09, "work_of_separation_J_per_m2": 0.54, "shortest_distance_across_A": 2.38, "interface_dipole_eV": -0.66, "alignment": "between types I and II, as the two conduction edges are nearly level"}, "standard_errors": {"valence_offset_eV": 0.2, "conduction_offset_eV": 0.2, "interface_dipole_eV": 0.2}, "definitions": {"valence_offset_eV": "The film's valence edge less the substrate's.", "conduction_offset_eV": "The film's conduction edge less the substrate's.", "work_of_separation_J_per_m2": "The energy to part the interface into two relaxed slabs, with the film still strained.", "shortest_distance_across_A": "The shortest distance between an atom of the substrate and one of the film.", "interface_dipole_eV": "How far joining raises the film's levels against the substrate's, from where a common vacuum level puts them.", "standard_errors": "Rough allowances for tied endings, a field in a slab, charge in r²SCAN's bands or a semimetal's gap on the k-mesh. They aren't statistical, and leave out the method's own error."}, "search": ["the learned potential PET-MAD, with D3's dispersion, relaxed 32 placings, and has a work of separation of 0.48 J/m² for this one", "NiWO₄ ends, before relaxing and in one cell of its face, in Ni₂O₄, W₂ at 1.1 Å, O₄ at 1.5 Å, O₄ at 2.7 Å", "BaAgSb ends, before relaxing and in one cell of its face, in Ag, Sb at 1.4 Å, Ba₂ at 2.8 Å", "the potential has no spin, and was given Mg in place of Ni"], "other_endings": [], "bonding": "shortest distance across 2.38 Å (Ag–O, the film's atom first); contacts within 1.17 times their covalent radii and 0.7 Å of both atoms' shortest: Ag–O 4.5 per nm² at 2.38 Å", "magnetism": ["bulk NiWO₄ is antiferromagnetic, with 1.6 µB on Ni, which came lowest from 7 collinear starts in VASP's r²SCAN before it was relaxed, by 11 meV for each magnetic atom; longer and non-collinear orders weren't tried, and the real crystal's may differ", "in our DFT code's spheres, which differ from VASP's, its magnetic atoms nearest the interface have 1.6 µB on Ni, against 1.6 µB on Ni at the bare face; inside the slab they have 1.6 µB on Ni", "NiWO₄'s cells are counted as magnetic ones, and its slab's moments needn't cancel", "NiWO₄'s edges leave out spin–orbit coupling", "with spins started as in the bulk, the joined cell has 0.0 µB, and its parts 0.0"], "moments_of_the_structures_atoms_bohr_magnetons": [-0.02, 0.02, 0.02, -0.02, 1.58, -1.58, -0.0, 0.0, -0.05, 0.05, 0.05, -0.05, 0.02, -0.02, -0.02, 0.02, 0.0, 0.0, 1.64, -1.64, 0.05, -0.05, -0.05, 0.05, -0.05, 0.05, 0.05, -0.05, 1.63, -1.63, -0.0, 0.0, -0.02, 0.02, 0.02, -0.02, 0.02, -0.02, -0.02, 0.02, -0.0, -0.0, 1.62, -1.62, 0.06, -0.06, -0.06, 0.06, -0.05, 0.05, 0.05, -0.05, 1.62, -1.62, 0.0, 0.0, -0.02, 0.02, 0.02, -0.02, 0.02, -0.02, -0.02, 0.02, -0.0, -0.0, 1.63, -1.63, 0.05, -0.05, -0.05, 0.05, -0.05, 0.06, 0.06, -0.05, 1.63, -1.63, -0.0, -0.0, -0.02, 0.02, 0.02, -0.02, 0.05, -0.03, -0.03, 0.05, 0.0, 0.0, 1.55, -1.55, 0.03, -0.02, -0.02, 0.03, 0.0, 0.0, 0.0, 0.0, 0.0, 0.0, 0.0, 0.0, 0.0, 0.0, 0.0, 0.0, 0.0, 0.0, -0.0, -0.0, 0.0, -0.0, -0.0, 0.0, -0.0, -0.0, 0.0, -0.0, -0.0, 0.0, -0.0, -0.0, -0.0, -0.01, -0.01, -0.0, -0.0, -0.0, -0.03, -0.02], "structure": {"cell_A": [[4.89, 0.0, 0.0], [-0.04, 9.114, 0.0], [0.0, 0.0, 64.0]], "symbols": "O O O O Ni Ni W W O O O O O O O O W W Ni Ni O O O O O O O O Ni Ni W W O O O O O O O O W W Ni Ni O O O O O O O O Ni Ni W W O O O O O O O O W W Ni Ni O O O O O O O O Ni Ni W W O O O O O O O O W W Ni Ni O O O O Ag Sb Ba Ba Ag Sb Ag Sb Ba Ba Ag Sb Ag Sb Ba Ba Ag Sb Ag Sb Ba Ba Ag Sb Ag Sb Ba Ba Ag Sb Ag Sb Ba Ba Sb Ag", "substrate_atoms": 96, "positions_from_the_learned_potential_A": [[4.53, 5.73, 7.4], [2.75, 7.94, 7.4], [4.55, 1.18, 7.4], [2.77, 3.38, 7.4], [1.18, 9.11, 7.91], [1.2, 4.56, 7.91], [3.64, 6.83, 8.48], [3.66, 2.28, 8.48], [2.14, 5.81, 9.01], [0.24, 7.86, 9.01], [2.16, 1.26, 9.01], [0.26, 3.3, 9.01], [2.7, 7.86, 10.19], [4.57, 5.82, 10.19], [2.72, 3.3, 10.19], [4.59, 1.26, 10.19], [1.19, 6.84, 10.66], [1.21, 2.28, 10.66], [3.63, 9.11, 11.51], [3.65, 4.55, 11.51], [0.43, 8.0, 11.77], [1.95, 5.67, 11.77], [0.45, 3.45, 11.77], [1.97, 1.11, 11.77], [4.4, 5.65, 13.19], [2.87, 8.02, 13.19], [4.42, 1.09, 13.19], [2.89, 3.46, 13.19], [1.18, 9.11, 13.39], [1.2, 4.56, 13.39], [3.64, 6.84, 14.31], [3.66, 2.28, 14.31], [2.07, 5.82, 14.72], [0.31, 7.85, 14.72], [2.09, 1.26, 14.72], [0.33, 3.29, 14.72], [2.76, 7.85, 15.94], [4.52, 5.82, 15.94], [2.78, 3.29, 15.94], [4.54, 1.26, 15.94], [1.19, 6.84, 16.34], [1.21, 2.28, 16.34], [3.67, 0.0, 17.26], [3.65, 4.56, 17.26], [0.43, 8.02, 17.46], [1.96, 5.65, 17.46], [0.45, 3.46, 17.46], [1.98, 1.09, 17.46], [4.4, 5.65, 18.82], [2.87, 8.02, 18.82], [4.42, 1.09, 18.82], [2.89, 3.46, 18.82], [1.18, 9.11, 19.03], [1.2, 4.56, 19.03], [3.64, 6.84, 19.95], [3.66, 2.28, 19.95], [2.07, 5.82, 20.35], [0.31, 7.85, 20.35], [2.09, 1.26, 20.35], [0.33, 3.29, 20.35], [2.76, 7.85, 21.57], [4.52, 5.82, 21.57], [2.78, 3.29, 21.57], [4.54, 1.26, 21.57], [1.19, 6.84, 21.97], [1.21, 2.28, 21.97], [3.67, 0.0, 22.89], [3.65, 4.56, 22.89], [0.43, 8.02, 23.1], [1.96, 5.65, 23.1], [0.45, 3.46, 23.1], [1.98, 1.09, 23.1], [4.39, 5.67, 24.53], [2.88, 8.0, 24.53], [4.42, 1.11, 24.54], [2.9, 3.45, 24.53], [1.18, 9.11, 24.75], [1.2, 4.56, 24.73], [3.6, 6.81, 25.64], [3.7, 2.31, 25.64], [2.08, 5.82, 26.08], [0.24, 7.86, 26.13], [2.16, 1.26, 26.13], [0.33, 3.29, 26.08], [2.65, 7.86, 27.29], [4.52, 5.82, 27.31], [2.78, 3.29, 27.31], [4.65, 1.25, 27.29], [1.12, 6.89, 27.77], [1.29, 2.21, 27.77], [3.63, 9.11, 28.35], [3.65, 4.55, 28.49], [0.29, 7.96, 28.93], [2.01, 5.73, 28.82], [0.41, 3.38, 28.82], [2.13, 1.15, 28.93], [3.64, 9.08, 56.6], [1.2, 9.07, 55.56], [3.65, 6.8, 54.06], [3.67, 2.24, 54.06], [1.19, 9.08, 52.75], [1.22, 4.52, 52.8], [3.66, 4.52, 51.33], [3.64, 9.08, 51.35], [1.2, 6.8, 49.94], [1.22, 2.24, 49.94], [3.64, 9.08, 48.54], [3.66, 4.52, 48.54], [1.21, 4.52, 47.14], [1.19, 9.08, 47.14], [3.65, 6.8, 45.74], [3.67, 2.24, 45.74], [1.19, 9.08, 44.34], [1.21, 4.52, 44.34], [3.66, 4.52, 42.94], [3.64, 9.08, 42.94], [1.2, 6.8, 41.54], [1.22, 2.24, 41.54], [3.64, 9.08, 40.14], [3.66, 4.52, 40.14], [1.21, 4.52, 38.75], [1.19, 9.08, 38.75], [3.65, 6.8, 37.35], [3.67, 2.24, 37.35], [1.2, 9.08, 35.95], [1.22, 4.52, 35.96], [3.66, 4.52, 34.61], [3.64, 9.08, 34.5], [1.2, 6.81, 33.17], [1.23, 2.23, 33.15], [3.66, 4.5, 31.88], [1.21, 4.55, 30.71]], "relaxed_positions_A": [[4.53, 5.73, 7.4], [2.75, 7.94, 7.4], [4.55, 1.18, 7.4], [2.77, 3.38, 7.4], [1.18, 9.11, 7.91], [1.2, 4.56, 7.91], [3.64, 6.83, 8.48], [3.66, 2.28, 8.48], [2.14, 5.81, 9.01], [0.24, 7.86, 9.01], [2.16, 1.26, 9.01], [0.26, 3.3, 9.01], [2.7, 7.86, 10.19], [4.57, 5.82, 10.19], [2.72, 3.3, 10.19], [4.59, 1.26, 10.19], [1.19, 6.84, 10.66], [1.21, 2.28, 10.66], [3.63, 9.11, 11.51], [3.65, 4.55, 11.51], [0.43, 8.0, 11.77], [1.95, 5.67, 11.77], [0.45, 3.45, 11.77], [1.97, 1.11, 11.77], [4.4, 5.65, 13.19], [2.87, 8.02, 13.19], [4.42, 1.09, 13.19], [2.89, 3.46, 13.19], [1.18, 9.11, 13.39], [1.2, 4.56, 13.39], [3.64, 6.84, 14.31], [3.66, 2.28, 14.31], [2.07, 5.82, 14.72], [0.31, 7.85, 14.72], [2.09, 1.26, 14.72], [0.33, 3.29, 14.72], [2.76, 7.85, 15.94], [4.52, 5.82, 15.94], [2.78, 3.29, 15.94], [4.54, 1.26, 15.94], [1.19, 6.84, 16.34], [1.21, 2.28, 16.34], [3.67, 0.0, 17.26], [3.65, 4.56, 17.26], [0.43, 8.02, 17.46], [1.96, 5.65, 17.46], [0.45, 3.46, 17.46], [1.98, 1.09, 17.46], [4.4, 5.65, 18.82], [2.87, 8.02, 18.82], [4.42, 1.09, 18.82], [2.89, 3.46, 18.82], [1.18, 9.11, 19.03], [1.2, 4.56, 19.03], [3.64, 6.84, 19.95], [3.66, 2.28, 19.95], [2.07, 5.82, 20.35], [0.31, 7.85, 20.35], [2.09, 1.26, 20.35], [0.33, 3.29, 20.35], [2.76, 7.85, 21.57], [4.52, 5.82, 21.57], [2.78, 3.29, 21.57], [4.54, 1.26, 21.57], [1.19, 6.84, 21.97], [1.21, 2.28, 21.97], [3.67, 0.0, 22.89], [3.65, 4.56, 22.89], [0.43, 8.02, 23.1], [1.96, 5.65, 23.1], [0.45, 3.46, 23.1], [1.98, 1.09, 23.1], [4.4, 5.65, 24.48], [2.87, 8.01, 24.48], [4.43, 1.1, 24.48], [2.9, 3.46, 24.48], [1.18, 9.11, 24.7], [1.2, 4.56, 24.68], [3.61, 6.81, 25.61], [3.69, 2.3, 25.61], [2.06, 5.82, 26.02], [0.28, 7.84, 26.04], [2.13, 1.27, 26.04], [0.34, 3.29, 26.01], [2.7, 7.88, 27.23], [4.51, 5.8, 27.26], [2.79, 3.31, 27.26], [4.6, 1.23, 27.23], [1.14, 6.87, 27.7], [1.28, 2.24, 27.69], [3.63, 9.11, 28.39], [3.65, 4.55, 28.58], [0.29, 7.97, 28.83], [2.05, 5.73, 28.74], [0.36, 3.38, 28.74], [2.12, 1.14, 28.83], [3.64, 9.07, 56.54], [1.2, 9.07, 55.5], [3.65, 6.8, 54.01], [3.67, 2.24, 54.01], [1.2, 9.08, 52.7], [1.22, 4.52, 52.75], [3.67, 4.52, 51.27], [3.64, 9.08, 51.3], [1.21, 6.8, 49.89], [1.23, 2.24, 49.89], [3.64, 9.08, 48.49], [3.66, 4.52, 48.49], [1.22, 4.52, 47.09], [1.2, 9.08, 47.09], [3.65, 6.8, 45.69], [3.67, 2.24, 45.69], [1.2, 9.08, 44.29], [1.22, 4.52, 44.29], [3.66, 4.52, 42.89], [3.64, 9.08, 42.89], [1.21, 6.8, 41.49], [1.23, 2.24, 41.49], [3.64, 9.08, 40.09], [3.66, 4.52, 40.09], [1.22, 4.52, 38.69], [1.2, 9.08, 38.69], [3.65, 6.8, 37.29], [3.67, 2.24, 37.29], [1.2, 9.08, 35.89], [1.21, 4.52, 35.89], [3.66, 4.52, 34.54], [3.64, 9.08, 34.46], [1.2, 6.82, 33.11], [1.23, 2.22, 33.1], [3.66, 4.52, 31.76], [1.22, 4.53, 30.63]], "largest_force_eV_per_A": 0.073}, "notes_on_the_results": {"warnings": ["In r²SCAN's narrower gaps the two crystals' bands overlap, so charge that passes between them may make the offsets too small."]}, "run_times": ["structure search with the learned potential PET-MAD and D3 (132 atoms): 279 s on 16 vCPUs (Intel Xeon).", "r²SCAN+rVV10 potentials and edges of a bulk crystal in our DFT code, 2 runs (6 to 24 atoms): 6 to 18 s each on 16 vCPUs (AMD EPYC).", "HSE06 band edges of a bulk crystal in our DFT code (24 atoms): 15 s on 60 vCPUs (AMD EPYC).", "HSE06 band edges of a bulk crystal in our DFT code (6 atoms): 11 s on 16 vCPUs (AMD EPYC).", "r²SCAN+rVV10 relaxation of a slab in our DFT code, 3 runs (36 to 132 atoms): 36 to 1,544 s each on 16 vCPUs (AMD EPYC, Intel Xeon).", "r²SCAN+rVV10 single point of a slab in our DFT code, 3 runs (36 to 132 atoms): 90 to 352 s each on 16 vCPUs (Intel Xeon)."]}